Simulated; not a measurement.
{"formula": "BaRh5Sb2", "space_group": "Immm", "property": "plasma frequency and Fermi velocity", "method": {"name": "r²SCAN", "program": "The DFT code and BoltzTraP2 26.3.1", "known_error": "In our tests on 28 metals, its plasma frequencies missed the measured ones by 13% in the median and were mostly too high, most of all in the magnets Fe and FeSn, at 1.7 and 2.6 times the measured."}, "notes": ["BoltzTraP2 interpolated the bands from 560 irreducible k-points. The sums over the Fermi surface are at 300 K, without spin–orbit coupling. The plasma frequency is Drude's, unscreened. All electrons are taken to have one mean free path λ, which isn't calculated. Correlations that make electrons heavier are left out."], "values": {"plasma_frequency_eV": 3.5, "rms_fermi_velocity_1e5_m_per_s": 3.86, "resistivity_times_mean_free_path_1e-16_ohm_m2": 16.9, "lowest_plasma_frequency_eV": 3.17, "highest_plasma_frequency_eV": 3.94, "resistivity_times_mean_free_path_along_best_axis_1e-16_ohm_m2": 14.1, "resistivity_times_mean_free_path_along_worst_axis_1e-16_ohm_m2": 19.8}, "structure": {"cell": {"a": 4.062, "b": 7.246, "c": 10.549}, "sites": [["Ba", "2a", 0, 0, 0], ["Rh", "2d", 0.5, 0, 0.5], ["Rh", "8l", 0, 0.1896, 0.3587], ["Sb", "4j", 0.5, 0, 0.2613]], "relaxed_in": "r²SCAN", "starting_structure": "a guess, made by putting other elements into a known structure and scaling its cell"}, "ground_state": {"method": "r²SCAN", "program": "dft", "energy_above_hull_meV_per_atom": 127, "magnetic_order": "none"}, "notes_on_the_results": {"notes": ["The plasma frequency is 3.94 eV along a, 3.34 along b and 3.17 along c, with a root mean square of 3.50. On their own k-mesh, these sums have 0.61 states per eV and atom at the Fermi level.", "The resistivity times λ is 14.1 × 10⁻¹⁶ Ω m² along a, 17.8 along b and 19.8 along c, with a harmonic mean of 16.9."]}, "run_times": {"this_property": ["r²SCAN single point with band energies (8 atoms, 288 k-points, bands at 98 k-points): 26 s on 4 vCPUs (AMD EPYC).", "r²SCAN single point with band energies, 4 runs (8 atoms, 288 k-points): from 14 s (bands at 244 k-points) to 26 s (bands at 560 k-points) on 16 vCPUs (AMD EPYC), summing to 73 s.", "BoltzTraP2, band interpolation and Boltzmann transport, 3 runs (8 atoms, 6 bands): from 4 s (98 irreducible k-points) to 5 s (560 irreducible k-points) on 4 vCPUs (AMD EPYC), summing to 14 s.", "Together these used 22 vCPU-minutes."]}}